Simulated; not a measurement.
{"title": "Diffusion of Nb through TaC, as an interstitial", "series": ["Guests in TaC, between the sites", "Nb in conducting carbides, between the sites"], "method": "Plane-wave PAW DFT in our DFT code, in a neutral periodic cell of the ideal crystal, of fixed size, at 0 K, with no zero-point energy or spin–orbit coupling. The learned potential PET-OMat-S 1.0 proposed starting structures, and gives none of the values. r²SCAN relaxed them with quicker settings: a 2×2×2 k-mesh, a smearing of 0.2 eV, coarser grids, larger cores for a host's late metals, and plane waves that fade out around 390 eV. r²SCAN's energies are single points at those structures, on a 5×5×5 mesh (interpolated from a coarser one) with that cutoff at 390 eV and a search for lower electronic and magnetic states, and are extrapolated from a smearing of 0.1 eV to none. PBEsol, RPBE and optB86b-vdW gave single points on the coarse mesh, with spin only where r²SCAN has moments and with those structures stretched to each one's own lattice, and take r²SCAN's correction for the mesh. Tantalum has 13 valence electrons.", "search": "The potential found 15 forms and tried 81 paths between them. r²SCAN then made 20 relaxations, screened the saddles that could matter by single points, and made 5 climbing-image elastic bands, from bent starts. No saddle's vibrations were calculated. The search lets the guest push out a host atom that stays near, but adds no other defect to the ideal crystal. This is diffusion through the perfect lattice, while in a real film grain boundaries are often much faster.", "definitions": "The migration barrier is the highest saddle of the lowest path found on which the guest can travel without end, over the defect's lowest form. The highest saddle over the guest's own element is the solution energy plus the barrier. The guest comes from body-centred cubic Nb. The host's formation energy takes its carbon from diamond. A relaxation volume is by how much the defect would swell a free crystal, and directions are on the conventional cell's three axes.", "known_errors": "Interstitials' barriers in compounds haven't been checked against measurements. In tests, a final mesh 1.6 times as dense moved 9 barriers by 0.01 eV on average (0.4% of their size, and 0.03 eV at most), and 21 vacancies' formation energies by 0.03 eV on average (1.4% of their size, and 0.13 eV at most). Cells of twice the size moved 14 barriers by 0.09 eV on average (3.0% of their size, and 0.39 eV at most), and 12 vacancies' formation energies by 0.07 eV on average (2.3% of their size, and 0.29 eV at most). VASP in our DFT code's place moved 7 barriers by 0.01 eV on average (0.3% of their size, and 0.02 eV at most), and 4 vacancies' formation energies by 0.01 eV on average (0.3% of their size, and 0.02 eV at most). The search can miss a lower path or form. Of 53 routes that a test searched again, twice as hard and with other potentials, 4 ended with a saddle or a resting form over 0.1 eV lower, and 2 with one that much higher, by up to 23% of the barrier. ", "host": {"name": "TaC", "structure": "rock salt", "space_group": "Fm-3m (225)", "r²SCAN lattice constants, Å": [4.462, 4.462, 4.462], "r²SCAN bulk modulus, GPa": 336, "supercell": "128 sites, at least 12.62 Å from their images", "formation energy, eV per atom": {"r²SCAN": -0.74, "PBEsol": -0.68, "RPBE": -0.65, "optB86b-vdW": -0.7}, "r²SCAN mean Bader charges, e": {"Ta": 2.01, "C": -2.01}, "r²SCAN chemical potentials, in eV from the pure elements'": {"Ta-rich (where C vacancies cost nothing)": {"Ta": -0.85, "C": -0.63}, "C-rich": {"Ta": -1.48, "C": 0.0}}}, "values": {"migration barrier, eV": {"r²SCAN": 0.37, "PBEsol": 0.42, "RPBE": 0.39, "optB86b-vdW": 0.41}, "solution energy, eV": {"r²SCAN": 11.83, "PBEsol": 11.87, "RPBE": 11.42, "optB86b-vdW": 11.63}, "highest saddle over the guest's own element, eV": {"r²SCAN": 12.2, "PBEsol": 12.29, "RPBE": 11.81, "optB86b-vdW": 12.04}, "directions": "That barrier is for travel in all three dimensions.", "agreement": "r²SCAN, PBEsol, RPBE and optB86b-vdW put the migration barrier from 0.37 to 0.42 eV, a spread of 14% of r²SCAN's value."}, "rates": {"about": "Each is log₁₀ of a rate in s⁻¹, as ν exp(−E/kT) with that functional's energy. ν is 3.5 THz, the frequency in a sine-shaped well of the limiting hop's r²SCAN height, length and mass. That leaves out the entropy and the number of equivalent hops, which can add two or more decades, and an error of 0.1 eV is 0.75 decades at 400 °C.", "one interstitial's passages over the highest saddle": {"100 °C": {"r²SCAN": 7.6, "PBEsol": 6.9, "RPBE": 7.2, "optB86b-vdW": 7.0}, "400 °C": {"r²SCAN": 9.8, "PBEsol": 9.4, "RPBE": 9.6, "optB86b-vdW": 9.5}, "800 °C": {"r²SCAN": 10.8, "PBEsol": 10.6, "RPBE": 10.7, "optB86b-vdW": 10.6}}}, "the lowest form, in r²SCAN": {"form": "The guest lies off the sites, 1.07 Å from the nearest. Empty or shared site: Ta (1.1 Å from the guest). An atom of Ta (2.3 Å from the guest) lies off the sites, 2.01 Å from an atom of C.", "guest's nearest atoms' distances, Å": {"C": [2.02, 2.02, 2.03], "Ta": [2.25, 2.61, 2.63, 2.63]}, "guest's Bader charge, e": 0.99, "guest's Bader volume, Å³": 11.4, "guest's moment, μB": 0.0, "relaxation volume, Å³": 28.5, "atoms around the guest (x y z from it, Å)": "C 1.84 -0.60 0.58; C -0.60 1.84 0.58; C -0.59 -0.59 -1.85; Ta -1.31 -1.31 1.28; Ta 1.79 1.79 0.68; Ta -0.70 1.79 -1.79; Ta 1.79 -0.70 -1.79; C 1.61 1.61 -1.63; C -0.65 -0.65 3.07; C -3.10 -0.65 0.64; C -0.65 -3.10 0.64; Ta -0.62 1.60 2.82; Ta 1.60 -0.62 2.82; Ta 1.60 -2.83 0.61; Ta -2.83 1.60 0.61; Ta -0.62 -2.83 -1.61; Ta -2.83 -0.62 -1.61"}, "the highest saddle, in r²SCAN": {"on a hop in which": "the guest moves 1.31 Å", "guest's nearest atoms' distances, Å": {"C": [1.99, 1.99, 2.14, 2.18], "Ta": [2.34, 2.38, 2.56, 2.56]}, "guest's Bader charge, e": 1.07, "guest's Bader volume, Å³": 10.5, "guest's moment, μB": 0.0, "relaxation volume, Å³": 28.5, "atoms around the guest (x y z from it, Å)": "C -1.38 1.23 0.72; C 1.23 -1.38 0.72; C 1.07 1.07 -1.52; C -1.13 -1.13 -1.48; Ta 1.53 1.52 0.90; Ta -1.56 -1.57 0.88; Ta -1.36 1.25 -1.77; Ta 1.25 -1.36 -1.77; Ta -1.15 1.06 2.89; Ta 1.06 -1.15 2.89; C 1.11 1.11 2.96; C -1.20 -1.20 2.95"}, "path": {"about": "Energies here are r²SCAN's with the quicker settings, over form A, which is the lowest with the final ones. These hops can be repeated without end, and each round advances the guest by 1.58 Å along [1 0 1] on average.", "forms": {"A": {"energy, eV": 0.0, "form": "The guest lies off the sites, 1.07 Å from the nearest. Empty or shared site: Ta (1.1 Å from the guest). An atom of Ta (2.3 Å from the guest) lies off the sites, 2.01 Å from an atom of C."}, "B": {"energy, eV": -0.04, "form": "The guest lies off the sites, 1.13 Å from the nearest. Empty or shared site: Ta (1.1 Å from the guest). An atom of Ta (2.2 Å from the guest) lies off the sites, 1.97 Å from an atom of C."}}, "hops": [{"from": "B", "to": "A", "in which": "an atom of Ta moves 0.69 Å and the guest moves 0.68 Å", "top, eV": 0.2}, {"from": "A", "to": "B", "in which": "the guest moves 1.31 Å", "top, eV": 0.36}]}, "run_times": ["r²SCAN relaxation of the perfect supercell, in our DFT code (128 atoms): 65 s on 16 vCPUs (AMD EPYC).", "r²SCAN single points at the full cutoff, on the fine mesh with a search for lower electronic states, and on the coarse mesh, in our DFT code (128 atoms): 639 s on 16 vCPUs (AMD EPYC).", "single points in PBEsol, RPBE, optB86b-vdW, in our DFT code (128 atoms): 100 s on 8 vCPUs (AMD EPYC).", "relaxations of a reference crystal or molecule in each functional, in our DFT code, 8 runs (1 to 8 atoms): 4 to 12 s each on 8 vCPUs (AMD EPYC).", "a search for forms and paths with the learned potential PET-OMat-S 1.0, which only proposes structures (129 atoms): 1,371 s on 8 vCPUs (AMD EPYC).", "a stretch of the search for the lowest path, which is many r²SCAN relaxations and elastic bands, in our DFT code (129 atoms): 184 s on one H100.", "r²SCAN single points at the full cutoff, on the fine mesh with a search for lower electronic states, and on the coarse mesh, in our DFT code, 4 runs (129 atoms): 29 to 34 s each on one H100.", "single points in PBEsol, RPBE, optB86b-vdW, in our DFT code (129 atoms): 21 s on one H100."]}